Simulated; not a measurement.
{"material": "Cmc2₁ Al₄CO₄(010) on P6₃/mmc MoS₂(0001)", "family": "junctions of semiconductors and insulators", "design": {"substrate": "MoS2", "film": "Al4CO4", "fit": 1}, "method": "One abrupt interface between two stoichiometric slabs in vacuum, at 0 K, with the film strained to the substrate. Indices are on the axes of each space group's standard setting. Each crystal was relaxed beforehand in r²SCAN+rVV10 in VASP. The learned potential PET-MAD ranked its faces and endings, and with D3 chose the arrangement, and but for magnetic metals and some other magnets set the film's thinning and inner displacements and each slab's far face, which DFT holds as they are. r²SCAN+rVV10 in our DFT code (PAW, 480 eV, dipole correction) relaxed up to 6 Å on each side of the interface, and the same atoms of each slab alone, for up to three pairs of endings. The values are those of the pair with the highest work of separation less the cost of its two cuts, which is the potential's less what the bare slabs gain in DFT. Band edges are those of the unstrained bulk crystals in HSE06, plus any spin–orbit shift from r²SCAN in VASP, lined up by the atoms' potentials in each slab's middle, and followed to the interface along any field there.", "check_against_measurements": {"summary": "The valence offsets were compared with published measurements on 103 pairs, whatever face was measured, and the conduction offsets on 40, many of them derived from measured gaps. They were 0.91 and 0.93 eV off (root mean square). Half of the valence offsets were within 0.38 eV, but 19 missed by over 1 eV, and the worst by 3.9 eV. Sorted afterwards, those with a face that is said to be made neutral by a partly filled plane, or with a warning of a field, did no better than predicting no change, and those with a gap of over 6 eV were about 1.2 eV off. The work and the dipole are unchecked. About a fifth of the library was added after this comparison: most of its magnets, ordered alloys and semimetals, every crystal of over 24 atoms, and those with Pr, Nd or a noble gas.", "properties": {"valence offset": {"bar": "missed, with a mean error in a change of 0.92 eV, against a bar of 0.35 and 1.76 for predicting no change", "least_change_taken_as_resolved": "0.95 eV"}, "conduction offset": {"bar": "missed, with a mean error in a change of 0.70 eV, against a bar of 0.35 and 1.42 for predicting no change", "least_change_taken_as_resolved": "0.95 eV"}}}, "warnings": ["Nothing tests how far the two crystals would react in time, or whether this interface could be grown. Other faces, endings or oxygen contents can give very different values."], "substrate": {"formula": "MoS2", "space_group": "P6_3/mmc", "lattice_lengths_A": [3.175, 3.175, 12.402], "face": "(0001)", "cells_in_the_ending": 1, "outer_planes_before_relaxing": "S, Mo at 1.6 Å", "on_the_relaxed_bare_face": "each element's outermost atom lies at a depth of 0.0 Å for S and 1.6 Å for Mo", "hse06_gap_eV": 1.45, "r2scan_rvv10_gap_without_spin_orbit_coupling_eV": 1.01, "spin_orbit_coupling_included": true, "bare_ionisation_energy_eV": 5.73, "bare_electron_affinity_eV": 4.29}, "film": {"formula": "Al4CO4", "space_group": "Cmc2_1", "lattice_lengths_A": [5.732, 8.5, 9.073], "face": "(010)", "cells_in_the_ending": 1, "outer_planes_before_relaxing": "O, Al₂C at 1.1 Å, Al at 1.7 Å, AlO₃ at 2.1 Å", "on_the_relaxed_bare_face": "each element's outermost atom lies at a depth of 0.0 Å for O, 0.5 Å for C and 0.7 Å for Al", "note": "The lattice lengths are the unstrained crystal's, and the bare levels the strained film's.", "hse06_gap_eV": 5.21, "r2scan_rvv10_gap_without_spin_orbit_coupling_eV": 4.27, "spin_orbit_coupling_included": false, "bare_ionisation_energy_eV": 8.3, "bare_electron_affinity_eV": 3.1}, "fit": "1 cell of Al₄CO₄(010) on 6 of MoS₂(0001), with [100] along [1-100], in 52.4 Å² and 162 atoms; the film is strained by +5.0% and −4.1% in the plane and −0.3% along its normal", "values": {"valence_offset_eV": -2.78, "conduction_offset_eV": 0.98, "work_of_separation_J_per_m2": 0.25, "shortest_distance_across_A": 2.94, "interface_dipole_eV": -0.21, "alignment": "straddling (type I), with the lower conduction edge in MoS₂ and the higher valence edge in MoS₂"}, "standard_errors": {}, "definitions": {"valence_offset_eV": "The film's valence edge less the substrate's.", "conduction_offset_eV": "The film's conduction edge less the substrate's.", "work_of_separation_J_per_m2": "The energy to part the interface into two relaxed slabs, with the film still strained.", "shortest_distance_across_A": "The shortest distance between an atom of the substrate and one of the film.", "interface_dipole_eV": "How far joining raises the film's levels against the substrate's, from where a common vacuum level puts them."}, "search": ["the learned potential PET-MAD, with D3's dispersion, relaxed 32 placings, and has a work of separation of 0.30 J/m² for this one", "MoS₂ ends, before relaxing and in one cell of its face, in S, Mo at 1.6 Å", "Al₄CO₄ ends, before relaxing and in one cell of its face, in O, Al₂C at 1.1 Å, Al at 1.7 Å, AlO₃ at 2.1 Å"], "other_endings": [], "bonding": "shortest distance across 2.94 Å (O–S, the film's atom first); contacts within 1.17 times their covalent radii and 0.7 Å of both atoms' shortest: none", "structure": {"cell_A": [[0.0, 5.499, 0.0], [-9.524, 0.0, 0.0], [0.0, 0.0, 60.48]], "symbols": "S Mo S S Mo S S Mo S S Mo S S Mo S S Mo S S Mo S S Mo S S Mo S S Mo S S Mo S S Mo S S Mo S S Mo S S Mo S S Mo S S Mo S S Mo S S Mo S S Mo S S Mo S S Mo S S Mo S S Mo S O C Al Al Al O O Al O O Al O O Al Al Al O C C O Al Al Al O O Al O O Al O O Al Al Al O C C O Al Al Al O O Al O O Al O O Al Al Al O C C O Al Al Al O O Al O O Al O O Al Al Al O C C O Al Al Al O O Al O O Al O O Al Al Al C O", "substrate_atoms": 72, "positions_from_the_learned_potential_A": [[-4.76, 0.92, 7.64], [-6.35, 1.83, 9.2], [-4.76, 0.92, 10.75], [-6.35, 1.83, 13.8], [-4.76, 0.92, 15.36], [-6.35, 1.83, 16.91], [-4.76, 0.92, 20.0], [-6.35, 1.83, 21.56], [-4.76, 0.92, 23.11], [-6.35, 1.84, 26.15], [-4.77, 0.92, 27.71], [-6.35, 1.84, 29.27], [-6.35, 3.67, 7.64], [-7.94, 4.58, 9.2], [-6.35, 3.67, 10.75], [-7.94, 4.58, 13.8], [-6.35, 3.67, 15.36], [-7.94, 4.58, 16.91], [-6.35, 3.67, 20.0], [-7.94, 4.58, 21.56], [-6.35, 3.67, 23.11], [-7.94, 4.59, 26.15], [-6.37, 3.67, 27.7], [-7.94, 4.58, 29.27], [-1.59, 0.92, 7.64], [-3.18, 1.83, 9.2], [-1.59, 0.92, 10.75], [-3.17, 1.83, 13.8], [-1.59, 0.92, 15.36], [-3.17, 1.83, 16.91], [-1.59, 0.92, 20.0], [-3.17, 1.83, 21.56], [-1.59, 0.92, 23.11], [-3.18, 1.85, 26.15], [-1.57, 0.93, 27.69], [-3.17, 1.87, 29.24], [-3.18, 3.67, 7.64], [-4.76, 4.58, 9.2], [-3.18, 3.67, 10.75], [-4.76, 4.58, 13.8], [-3.17, 3.67, 15.36], [-4.76, 4.58, 16.91], [-3.17, 3.67, 20.0], [-4.76, 4.58, 21.56], [-3.17, 3.67, 23.11], [-4.77, 4.59, 26.15], [-3.18, 3.69, 27.7], [-4.79, 4.58, 29.25], [-7.94, 0.92, 7.64], [-0.0, 1.83, 9.2], [-7.94, 0.92, 10.75], [-0.0, 1.83, 13.8], [-7.94, 0.92, 15.36], [-0.0, 1.83, 16.91], [-7.94, 0.92, 20.0], [-0.0, 1.83, 21.56], [-7.94, 0.92, 23.11], [-9.51, 1.84, 26.14], [-7.93, 0.91, 27.7], [-9.51, 1.83, 29.26], [-0.0, 3.67, 7.64], [-1.59, 4.58, 9.2], [-0.0, 3.67, 10.75], [-1.59, 4.58, 13.8], [-0.0, 3.67, 15.36], [-1.59, 4.58, 16.91], [-0.0, 3.67, 20.0], [-1.59, 4.58, 21.56], [-0.0, 3.67, 23.11], [-1.58, 4.59, 26.14], [-9.51, 3.66, 27.71], [-1.57, 4.6, 29.24], [-8.07, 0.02, 52.84], [-5.95, 2.76, 52.35], [-7.04, 4.22, 52.02], [-7.03, 1.3, 52.01], [-9.34, 0.01, 51.42], [-8.55, 4.06, 50.96], [-8.53, 1.44, 50.92], [-4.59, 2.76, 51.12], [-6.1, 0.01, 51.15], [-1.38, 0.01, 50.51], [-8.89, 2.76, 49.9], [-3.82, 1.43, 50.22], [-3.82, 4.09, 50.21], [-4.93, 0.01, 49.86], [-2.17, 1.29, 49.43], [-2.17, 4.23, 49.43], [-7.41, 2.77, 48.88], [-1.05, 2.76, 48.97], [-5.71, 0.01, 48.07], [-2.68, 0.02, 48.22], [-6.87, 1.47, 47.74], [-6.87, 4.05, 47.74], [-0.1, 2.76, 47.26], [-8.52, 1.36, 46.95], [-8.5, 4.16, 46.94], [-4.09, 0.01, 46.97], [-6.03, 2.76, 46.84], [-1.28, 2.76, 45.96], [-8.85, 0.01, 45.83], [-3.74, 4.16, 45.86], [-3.76, 1.36, 45.85], [-4.86, 2.76, 45.54], [-2.11, 4.05, 45.05], [-2.12, 1.48, 45.04], [-7.4, 0.02, 44.73], [-0.96, 0.02, 44.75], [-5.72, 2.77, 43.81], [-2.63, 2.77, 43.83], [-6.88, 4.23, 43.52], [-6.87, 1.3, 43.52], [-0.1, 0.01, 43.02], [-8.52, 4.11, 42.72], [-8.5, 1.41, 42.7], [-4.09, 2.76, 42.74], [-6.03, 0.01, 42.6], [-1.28, 0.01, 41.73], [-8.85, 2.76, 41.59], [-3.74, 1.41, 41.63], [-3.76, 4.11, 41.61], [-4.86, 0.02, 41.3], [-2.11, 1.3, 40.81], [-2.12, 4.23, 40.81], [-7.4, 2.77, 40.49], [-0.96, 2.77, 40.52], [-5.72, 0.02, 39.57], [-2.63, 0.02, 39.6], [-6.88, 1.48, 39.28], [-6.87, 4.04, 39.28], [-0.1, 2.76, 38.79], [-8.52, 1.36, 38.48], [-8.5, 4.16, 38.46], [-4.09, 0.01, 38.5], [-6.03, 2.76, 38.37], [-1.28, 2.76, 37.49], [-8.85, 0.01, 37.36], [-3.74, 4.16, 37.39], [-3.76, 1.36, 37.37], [-4.87, 2.77, 37.08], [-2.11, 4.04, 36.57], [-2.11, 1.46, 36.6], [-7.44, 0.08, 36.12], [-0.95, 0.01, 36.26], [-5.82, 2.84, 35.36], [-2.65, 2.72, 35.43], [-6.92, 4.32, 34.9], [-6.93, 1.38, 34.92], [-0.16, 0.12, 34.48], [-8.56, 4.21, 34.1], [-8.57, 1.54, 34.15], [-4.13, 2.91, 34.43], [-6.14, 0.12, 33.85], [-1.33, 0.24, 33.2], [-9.33, 2.86, 33.22], [-3.93, 1.78, 33.15], [-3.67, 4.41, 33.72], [-4.58, 0.18, 32.94], [-2.32, 1.47, 32.25], [-2.26, 4.38, 32.49], [-1.21, 2.94, 32.05], [-3.31, 0.05, 31.6]], "relaxed_positions_A": [[-4.76, 0.92, 7.64], [-6.35, 1.83, 9.2], [-4.76, 0.92, 10.75], [-6.35, 1.83, 13.8], [-4.76, 0.92, 15.36], [-6.35, 1.83, 16.91], [-4.76, 0.92, 20.0], [-6.35, 1.83, 21.56], [-4.76, 0.92, 23.11], [-6.35, 1.84, 26.15], [-4.76, 0.93, 27.71], [-6.35, 1.84, 29.27], [-6.35, 3.67, 7.64], [-7.94, 4.58, 9.2], [-6.35, 3.67, 10.75], [-7.94, 4.58, 13.8], [-6.35, 3.67, 15.36], [-7.94, 4.58, 16.91], [-6.35, 3.67, 20.0], [-7.94, 4.58, 21.56], [-6.35, 3.67, 23.11], [-7.94, 4.59, 26.15], [-6.35, 3.67, 27.7], [-7.94, 4.59, 29.27], [-1.59, 0.92, 7.64], [-3.18, 1.83, 9.2], [-1.59, 0.92, 10.75], [-3.17, 1.83, 13.8], [-1.59, 0.92, 15.36], [-3.17, 1.83, 16.91], [-1.59, 0.92, 20.0], [-3.17, 1.83, 21.56], [-1.59, 0.92, 23.11], [-3.18, 1.85, 26.15], [-1.58, 0.94, 27.7], [-3.18, 1.87, 29.25], [-3.18, 3.67, 7.64], [-4.76, 4.58, 9.2], [-3.18, 3.67, 10.75], [-4.76, 4.58, 13.8], [-3.17, 3.67, 15.36], [-4.76, 4.58, 16.91], [-3.17, 3.67, 20.0], [-4.76, 4.58, 21.56], [-3.17, 3.67, 23.11], [-4.77, 4.6, 26.15], [-3.18, 3.69, 27.71], [-4.78, 4.59, 29.25], [-7.94, 0.92, 7.64], [-0.0, 1.83, 9.2], [-7.94, 0.92, 10.75], [0.0, 1.83, 13.8], [-7.94, 0.92, 15.36], [0.0, 1.83, 16.91], [-7.94, 0.92, 20.0], [0.0, 1.83, 21.56], [-7.94, 0.92, 23.11], [-9.52, 1.85, 26.15], [-7.94, 0.93, 27.7], [-9.52, 1.84, 29.26], [-0.0, 3.67, 7.64], [-1.59, 4.58, 9.2], [-0.0, 3.67, 10.75], [-1.59, 4.58, 13.8], [0.0, 3.67, 15.36], [-1.59, 4.58, 16.91], [0.0, 3.67, 20.0], [-1.59, 4.58, 21.56], [0.0, 3.67, 23.11], [-1.58, 4.6, 26.15], [-9.53, 3.68, 27.71], [-1.58, 4.6, 29.25], [-8.06, 0.02, 52.88], [-5.95, 2.76, 52.38], [-7.03, 4.22, 52.06], [-7.03, 1.3, 52.04], [-9.34, 0.01, 51.46], [-8.54, 4.06, 51.0], [-8.53, 1.44, 50.96], [-4.59, 2.76, 51.15], [-6.1, 0.0, 51.19], [-1.37, 0.01, 50.54], [-8.88, 2.76, 49.94], [-3.81, 1.43, 50.25], [-3.81, 4.09, 50.25], [-4.93, 0.01, 49.89], [-2.16, 1.29, 49.47], [-2.16, 4.23, 49.47], [-7.41, 2.77, 48.92], [-1.05, 2.76, 49.01], [-5.71, 0.01, 48.1], [-2.67, 0.02, 48.26], [-6.87, 1.47, 47.78], [-6.86, 4.05, 47.77], [-0.09, 2.76, 47.29], [-8.51, 1.36, 46.99], [-8.49, 4.15, 46.97], [-4.08, 0.01, 47.01], [-6.03, 2.76, 46.88], [-1.27, 2.76, 46.0], [-8.85, 0.01, 45.86], [-3.73, 4.16, 45.9], [-3.75, 1.36, 45.88], [-4.85, 2.76, 45.58], [-2.1, 4.05, 45.08], [-2.12, 1.48, 45.08], [-7.39, 0.02, 44.77], [-0.95, 0.02, 44.79], [-5.71, 2.77, 43.84], [-2.63, 2.77, 43.87], [-6.88, 4.23, 43.56], [-6.86, 1.29, 43.55], [-0.09, 0.01, 43.06], [-8.51, 4.1, 42.75], [-8.49, 1.4, 42.74], [-4.08, 2.76, 42.77], [-6.03, 0.01, 42.64], [-1.27, 0.01, 41.76], [-8.85, 2.76, 41.63], [-3.73, 1.41, 41.66], [-3.75, 4.11, 41.64], [-4.85, 0.01, 41.34], [-2.1, 1.3, 40.85], [-2.12, 4.23, 40.84], [-7.39, 2.77, 40.53], [-0.95, 2.77, 40.55], [-5.71, 0.02, 39.61], [-2.63, 0.02, 39.63], [-6.88, 1.48, 39.32], [-6.86, 4.04, 39.32], [-0.09, 2.76, 38.82], [-8.51, 1.36, 38.52], [-8.49, 4.15, 38.5], [-4.08, 0.01, 38.53], [-6.03, 2.76, 38.4], [-1.27, 2.76, 37.53], [-8.85, 0.01, 37.39], [-3.73, 4.16, 37.43], [-3.75, 1.36, 37.41], [-4.87, 2.77, 37.11], [-2.1, 4.03, 36.6], [-2.11, 1.47, 36.63], [-7.44, 0.08, 36.15], [-0.94, 0.01, 36.29], [-5.82, 2.84, 35.39], [-2.66, 2.72, 35.47], [-6.92, 4.32, 34.92], [-6.93, 1.37, 34.94], [-0.15, 0.11, 34.51], [-8.55, 4.2, 34.12], [-8.57, 1.53, 34.16], [-4.13, 2.91, 34.46], [-6.14, 0.11, 33.86], [-1.34, 0.23, 33.23], [-9.34, 2.86, 33.26], [-3.91, 1.76, 33.2], [-3.68, 4.39, 33.72], [-4.58, 0.17, 32.97], [-2.31, 1.45, 32.3], [-2.26, 4.38, 32.5], [-1.21, 2.92, 32.07], [-3.32, 0.05, 31.61]], "largest_force_eV_per_A": 0.067}, "run_times": ["structure search with the learned potential PET-MAD and D3 (162 atoms): 499 s on 16 vCPUs (AMD EPYC).", "r²SCAN+rVV10 potentials and edges of a bulk crystal in our DFT code, 2 runs (6 to 18 atoms): 5 to 7 s each on 16 vCPUs (AMD EPYC, Intel Xeon).", "HSE06 band edges of a bulk crystal in our DFT code, 2 runs (6 to 18 atoms): 6 to 10 s each on 16 vCPUs (AMD EPYC).", "r²SCAN+rVV10 relaxation of a slab in our DFT code, 3 runs (72 to 162 atoms): 53 to 397 s each on 16 vCPUs (AMD EPYC, Intel Xeon).", "r²SCAN+rVV10 single point of a slab in our DFT code, 3 runs (72 to 162 atoms): 26 to 118 s each on 16 vCPUs (AMD EPYC)."]}